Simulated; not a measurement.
{"formula": "YSiO", "space_group": "R-3m", "property": "Bader charges", "method": {"name": "r²SCAN, with Bader's analysis of the density", "program": "our DFT code", "known_error": "In our tests on over 100 crystals, our DFT code's and VASP's mean charges of an element differed by 0.01 e in the median, and by about 0.3 e at most, in perchlorates, where our DFT code's match a calculation with all the electrons."}, "notes": ["A Bader charge is not an oxidation state: in a salt it's usually smaller, and in an alloy it also counts how the atoms share the space.", "Our own script averages the atoms' charges, and gives any maximum of the density on a bond between two like atoms of a non-metal or metalloid to those atoms."], "values": {"mean_charges_e": {"Y": 2.08, "Si": -0.63, "O": -1.46}, "mean_basin_volumes_Å3": {"Y": 13.6, "Si": 23.1, "O": 14.9}}, "structure": {"cell": {"a": 3.783, "c": 25.007}, "sites": [["Y", "6c", 0, 0, 0.2239], ["Si", "6c", 0, 0, 0.3528], ["O", "6c", 0, 0, 0.1315]], "relaxed_in": "r²SCAN", "starting_structure": "a guess, made by putting other elements into another crystal's structure, and relaxing or resizing it with learned potentials"}, "ground_state": {"method": "r²SCAN", "program": "our DFT code", "energy_above_hull_meV_per_atom": 0, "magnetic_order": "none"}, "notes_on_the_results": {"notes": ["The remaining notes are on the crystal's structure and ground state.", "At its size, the gap in r²SCAN is typically 20 to 40% too narrow, by our tests, and can be under half the real one."]}, "run_times": {"this_property": ["Our DFT code, r²SCAN single point with Bader charges (6 atoms, 432 k-points): 6 s on 4 vCPUs (AMD EPYC)."]}}